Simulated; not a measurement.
{"formula": "MgHf4Te8", "space_group": "R-3m", "property": "Bader charges", "method": {"name": "r²SCAN+rVV10, with Bader's analysis of the density", "program": "our DFT code", "known_error": "In our tests on over 100 crystals, our DFT code's and VASP's mean charges of an element differed by 0.01 e in the median, and by about 0.3 e at most, in perchlorates, where our DFT code's match a calculation with all the electrons."}, "notes": ["Sites are numbered by element in the order of the structure's list, and are given only where an element's atoms differ by 0.05 e or more.", "A Bader charge is not an oxidation state: in a salt it's usually smaller, and in an alloy it also counts how the atoms share the space.", "Our own script averages the atoms' charges, and gives any maximum of the density on a bond between two like atoms of a non-metal or metalloid to those atoms.", "Electrons between the atoms, as in an electride, count as an atom's unless the density has a maximum there.", "The values leave out spin–orbit coupling."], "structure": {"cell": {"a": 7.922, "c": 21.14}, "sites": [["Mg", "3a", 0, 0, 0], ["Hf", "3b", 0, 0, 0.5], ["Hf", "9d", 0.5, 0, 0.5], ["Te", "6c", 0, 0, 0.2496], ["Te", "18h", 0.1649, 0.8351, 0.5837]], "relaxed_in": "r²SCAN+rVV10", "starting_structure": "a guess, made by putting other elements into a structure that a learned potential had relaxed, and scaling its cell"}, "values": {"mean_charges_e": {"Mg": 1.64, "Hf": 1.75, "Te": -1.08}, "charges_of_unlike_sites_e": {"Te1": -0.96, "Te2": -1.12}, "mean_basin_volumes_Å3": {"Mg": 6.6, "Hf": 15.1, "Te": 39.5}}, "ground_state": {"method": "r²SCAN+rVV10", "program": "our DFT code", "energy_above_hull_meV_per_atom": 36, "magnetic_order": "none"}, "run_times": {"this_property": ["Our DFT code, r²SCAN+rVV10 single point with Bader charges (13 atoms, 320 k-points): 11 s on 16 vCPUs (AMD EPYC)."]}}